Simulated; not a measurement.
{"formula": "Mg3Cu2Al7", "space_group": "R-3m", "property": "plasma frequency and Fermi velocity", "method": {"name": "r²SCAN", "program": "The DFT code and BoltzTraP2 26.3.1", "known_error": "In our tests on 28 metals, its plasma frequencies missed the measured ones by 13% in the median and were mostly too high, most of all in the magnets Fe and FeSn, at 1.7 and 2.6 times the measured."}, "notes": ["BoltzTraP2 interpolated the bands from 826 irreducible k-points. The sums over the Fermi surface are at 300 K, without spin–orbit coupling. The plasma frequency is Drude's, unscreened. All electrons are taken to have one mean free path λ, which isn't calculated. Correlations that make electrons heavier are left out."], "values": {"plasma_frequency_eV": 6.12, "rms_fermi_velocity_1e5_m_per_s": 9.36, "resistivity_times_mean_free_path_1e-16_ohm_m2": 13.0, "lowest_plasma_frequency_eV": 3.88, "highest_plasma_frequency_eV": 6.97, "resistivity_times_mean_free_path_along_best_axis_1e-16_ohm_m2": 10.3, "resistivity_times_mean_free_path_along_worst_axis_1e-16_ohm_m2": 26.9}, "structure": {"cell": {"a": 5.385, "c": 24.589}, "sites": [["Mg", "3a", 0, 0, 0], ["Mg", "6c", 0, 0, 0.1431], ["Cu", "6c", 0, 0, 0.334], ["Al", "3b", 0, 0, 0.5], ["Al", "18h", 0.1647, 0.8353, 0.2541]], "relaxed_in": "r²SCAN", "starting_structure": "a guess, made by putting other elements into another crystal's structure, and relaxing or resizing it with learned potentials"}, "ground_state": {"method": "r²SCAN", "program": "dft", "energy_above_hull_meV_per_atom": 81, "magnetic_order": "none"}, "notes_on_the_results": {"notes": ["The plasma frequency is 6.97 eV in the ab plane and 3.88 along c, with a root mean square of 6.12. On their own k-mesh, these sums have 0.28 states per eV and atom at the Fermi level.", "The resistivity times λ is 10.3 × 10⁻¹⁶ Ω m² in the ab plane and 26.9 along c, with a harmonic mean of 13.0."]}, "run_times": {"this_property": ["r²SCAN single point with band energies (12 atoms, 256 k-points, bands at 48 k-points): 25 s on 4 vCPUs (Intel Xeon).", "r²SCAN single point with band energies, 6 runs (12 atoms, 256 k-points): from 11 s (bands at 320 k-points) to 31 s (bands at 826 k-points) on 16 vCPUs (Intel Xeon), summing to 2.1 min.", "BoltzTraP2, band interpolation and Boltzmann transport, 4 runs (12 atoms): from 12 s (6 bands, 48 irreducible k-points) to 19 s (7 bands, 826 irreducible k-points) on 4 vCPUs (Intel Xeon), summing to 60 s.", "Together these used 39 vCPU-minutes."]}}